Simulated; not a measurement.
{"material": "F-43m GaAs(110) on F-43m ZnS(110)", "family": "junctions of semiconductors and insulators", "design": {"substrate": "ZnS", "film": "GaAs", "fit": 1}, "method": "One abrupt interface between two stoichiometric slabs in vacuum, at 0 K, with the film strained to the substrate. Indices are on the axes of each space group's standard setting. Each crystal was relaxed beforehand in r²SCAN+rVV10 in VASP. The learned potential PET-MAD ranked its faces and endings, and with D3 chose the arrangement, and but for magnetic metals and some other magnets set the film's thinning and inner displacements and each slab's far face, which DFT holds as they are. r²SCAN+rVV10 in our DFT code (PAW, 480 eV, dipole correction) relaxed up to 6 Å on each side of the interface, and the same atoms of each slab alone, for up to three pairs of endings. The values are those of the pair with the highest work of separation less the cost of its two cuts, which is the potential's less what the bare slabs gain in DFT. Band edges are those of the unstrained bulk crystals in HSE06, plus any spin–orbit shift from r²SCAN in VASP, lined up by the atoms' potentials in each slab's middle, and followed to the interface along any field there.", "check_against_measurements": {"summary": "The valence offsets were compared with published measurements on 103 pairs, whatever face was measured, and the conduction offsets on 40, many of them derived from measured gaps. They were 0.91 and 0.93 eV off (root mean square). Half of the valence offsets were within 0.38 eV, but 19 missed by over 1 eV, and the worst by 3.9 eV. Sorted afterwards, those with a face that is said to be made neutral by a partly filled plane, or with a warning of a field, did no better than predicting no change, and those with a gap of over 6 eV were about 1.2 eV off. The work and the dipole are unchecked. About a fifth of the library was added after this comparison: most of its magnets, ordered alloys and semimetals, every crystal of over 24 atoms, and those with Pr, Nd or a noble gas.", "properties": {"valence offset": {"bar": "missed, with a mean error in a change of 0.92 eV, against a bar of 0.35 and 1.76 for predicting no change", "least_change_taken_as_resolved": "0.95 eV"}, "conduction offset": {"bar": "missed, with a mean error in a change of 0.70 eV, against a bar of 0.35 and 1.42 for predicting no change", "least_change_taken_as_resolved": "0.95 eV"}}}, "known_limit": "Our DFT code often warns that a k-mesh, which is shifted off Γ, lacks the crystal's symmetry. For 107 bulk crystals with that warning, the HSE06 gaps were within 0.1 eV of VASP's. Its effect on the slabs is untested.", "warnings": ["Nothing tests how far the two crystals would react in time, or whether this interface could be grown. Other faces, endings or oxygen contents can give very different values."], "substrate": {"formula": "ZnS", "space_group": "F-43m", "lattice_lengths_A": [5.37, 5.37, 5.37], "face": "(110)", "cells_in_the_ending": 1, "outer_planes_before_relaxing": "ZnS, ZnS at 1.9 Å", "on_the_relaxed_bare_face": "each element's outermost atom lies at a depth of 0.0 Å for S and 0.6 Å for Zn", "hse06_gap_eV": 3.4, "r2scan_rvv10_gap_without_spin_orbit_coupling_eV": 2.7, "spin_orbit_coupling_included": true, "bare_ionisation_energy_eV": 6.79, "bare_electron_affinity_eV": 3.39}, "film": {"formula": "GaAs", "space_group": "F-43m", "lattice_lengths_A": [5.65, 5.65, 5.65], "face": "(110)", "cells_in_the_ending": 1, "outer_planes_before_relaxing": "GaAs, GaAs at 2.0 Å", "on_the_relaxed_bare_face": "each element's outermost atom lies at a depth of 0.0 Å for As and 0.7 Å for Ga", "note": "The lattice lengths are the unstrained crystal's, and the bare levels the strained film's.", "hse06_gap_eV": 1.31, "r2scan_rvv10_gap_without_spin_orbit_coupling_eV": 1.02, "spin_orbit_coupling_included": true, "bare_ionisation_energy_eV": 5.06, "bare_electron_affinity_eV": 3.75}, "fit": "1 cell of GaAs(110) on 1 of ZnS(110), with [1-10] along [1-10], in 20.4 Å² and 44 atoms; the film is strained by −4.9% and −4.9% in the plane and +3.3% along its normal", "values": {"valence_offset_eV": 1.69, "conduction_offset_eV": -0.4, "work_of_separation_J_per_m2": 1.43, "shortest_distance_across_A": 2.36, "interface_dipole_eV": -0.04, "alignment": "straddling (type I), with the lower conduction edge in GaAs and the higher valence edge in GaAs"}, "standard_errors": {}, "definitions": {"valence_offset_eV": "The film's valence edge less the substrate's.", "conduction_offset_eV": "The film's conduction edge less the substrate's.", "work_of_separation_J_per_m2": "The energy to part the interface into two relaxed slabs, with the film still strained.", "shortest_distance_across_A": "The shortest distance between an atom of the substrate and one of the film.", "interface_dipole_eV": "How far joining raises the film's levels against the substrate's, from where a common vacuum level puts them."}, "search": ["the learned potential PET-MAD, with D3's dispersion, relaxed 32 placings, and has a work of separation of 1.39 J/m² for this one", "ZnS ends, before relaxing and in one cell of its face, in ZnS, ZnS at 1.9 Å", "GaAs ends, before relaxing and in one cell of its face, in GaAs, GaAs at 2.0 Å"], "other_endings": [], "bonding": "shortest distance across 2.36 Å (Ga–S, the film's atom first); contacts within 1.17 times their covalent radii and 0.7 Å of both atoms' shortest: Ga–S 4.9 per nm² at 2.36 Å, As–Zn 4.9 per nm² at 2.39 Å", "structure": {"cell_A": [[3.798, 0.0, 0.0], [0.0, 5.37, 0.0], [0.0, 0.0, 56.0]], "symbols": "Zn S Zn S Zn S Zn S Zn S Zn S Zn S Zn S Zn S Zn S Ga As Ga As Ga As Ga As Ga As Ga As Ga As Ga As Ga As Ga As Ga As Ga As", "substrate_atoms": 20, "positions_from_the_learned_potential_A": [[1.9, 3.07, 7.5], [3.8, 4.12, 6.93], [0.0, 5.37, 8.87], [1.9, 1.34, 8.97], [1.9, 2.7, 10.88], [0.0, 4.05, 10.83], [3.8, 5.37, 12.75], [1.9, 1.34, 12.75], [1.9, 2.69, 14.65], [3.8, 4.03, 14.65], [0.0, 0.0, 16.55], [1.9, 1.34, 16.55], [1.9, 2.69, 18.45], [0.0, 4.03, 18.45], [0.0, 0.0, 20.33], [1.9, 1.34, 20.35], [1.9, 2.7, 22.24], [0.0, 4.03, 22.22], [3.8, 5.32, 24.16], [1.9, 1.31, 24.13], [3.79, 0.17, 48.35], [1.9, 1.38, 49.07], [1.9, 2.41, 46.82], [0.01, 3.84, 46.67], [0.0, 5.13, 44.62], [1.9, 1.19, 44.68], [1.9, 2.43, 42.59], [0.0, 3.84, 42.59], [0.0, 5.11, 40.53], [1.9, 1.16, 40.53], [1.9, 2.43, 38.47], [0.0, 3.84, 38.47], [0.0, 5.11, 36.4], [1.9, 1.16, 36.4], [1.9, 2.43, 34.34], [0.0, 3.84, 34.34], [0.0, 5.11, 32.28], [1.9, 1.16, 32.28], [1.9, 2.43, 30.22], [0.0, 3.84, 30.23], [0.0, 5.1, 28.17], [1.9, 1.15, 28.16], [1.9, 2.51, 26.16], [0.0, 3.91, 26.09]], "relaxed_positions_A": [[1.9, 3.07, 7.5], [3.8, 4.12, 6.93], [0.0, 5.37, 8.87], [1.9, 1.34, 8.97], [1.9, 2.7, 10.88], [0.0, 4.05, 10.83], [3.8, 5.37, 12.75], [1.9, 1.34, 12.75], [1.9, 2.69, 14.65], [3.8, 4.03, 14.65], [0.0, 0.0, 16.55], [1.9, 1.34, 16.55], [1.9, 2.69, 18.45], [0.0, 4.03, 18.45], [0.0, 0.01, 20.34], [1.9, 1.34, 20.35], [1.9, 2.7, 22.25], [0.0, 4.03, 22.22], [3.8, 5.32, 24.15], [1.9, 1.31, 24.13], [3.8, 0.17, 48.38], [1.9, 1.39, 49.1], [1.91, 2.42, 46.85], [0.01, 3.85, 46.69], [0.0, 5.14, 44.65], [1.9, 1.19, 44.71], [1.9, 2.44, 42.62], [0.0, 3.85, 42.62], [0.0, 5.12, 40.56], [1.9, 1.17, 40.55], [1.9, 2.44, 38.49], [0.0, 3.85, 38.49], [0.0, 5.12, 36.43], [1.9, 1.17, 36.43], [1.9, 2.44, 34.37], [0.0, 3.85, 34.37], [0.0, 5.12, 32.3], [1.9, 1.17, 32.3], [1.9, 2.43, 30.24], [0.0, 3.85, 30.25], [0.0, 5.1, 28.18], [1.9, 1.16, 28.17], [1.9, 2.51, 26.15], [0.0, 3.92, 26.09]], "largest_force_eV_per_A": 0.017}, "run_times": ["structure search with the learned potential PET-MAD and D3 (44 atoms): 108 s on 16 vCPUs (AMD EPYC).", "r²SCAN+rVV10 potentials and edges of a bulk crystal in our DFT code, 2 runs (2 atoms): 4 to 9 s each on 16 vCPUs (AMD EPYC, Intel Xeon).", "HSE06 band edges of a bulk crystal in our DFT code, 2 runs (2 atoms): 9 to 11 s each on 16 vCPUs (Intel Xeon).", "r²SCAN+rVV10 relaxation of a slab in our DFT code, 3 runs (20 to 44 atoms): 13 to 68 s each on 16 vCPUs (AMD EPYC, Intel Xeon).", "r²SCAN+rVV10 single point of a slab in our DFT code, 3 runs (20 to 44 atoms): 12 to 50 s each on 16 vCPUs (Intel Xeon)."]}